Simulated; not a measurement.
{"series": "Adsorption of the hydrides of group 15 on bare bixbyite In₂O₃(111)", "what_changes": "the element", "about": "These values are gathered from the members' own records, and the series may have further members that aren't given here. A pair of members is compared in the methods that have both. The methods disagree on it if two put it in opposite orders, each by more than any stated margin, and it's otherwise too close to tell if one is within that margin. Signs are counted likewise. A percentage is null where the mean size is within the margin. Agreement between methods doesn't show that they're right.", "quantities": [{"quantity": "adsorption energy, in eV", "methods_and_checks": ["Plane-wave PAW DFT, with one adsorbate in a periodic slab's cell. A learned potential proposed the poses, r²SCAN+rVV10 relaxed the best, and the other functionals took its lowest structure, which they relaxed again on metals and left as it was elsewhere, so another form may be lower in them. Each value is for the lowest structure found in which the adsorbate stays whole, counted from the clean slab and the free adsorbate, and is negative for binding. A member that reacted in every start, or in effect in its lowest structure, is missing. Reactions weren't searched for and no barrier was calculated, so a member with no remark on a lower product may be only metastable too. Members can also differ in their cell, as each one's coverage shows, and unlike surfaces in their slab's thickness and in how fully they're ended."], "members": [{"member": "NH3", "note": "0.6 per nm²; N bonded to the surface's In at 2.33 Å", "r²SCAN+rVV10": -1.1, "rev-vdW-DF2": -0.95, "RPBE-D3": -0.85, "HSE06-D3": -1.05, "ωB97M-V": -1.07}, {"member": "AsH3", "note": "0.6 per nm²; As bonded to the surface's In at 2.97 Å; the search also met a lower product of a reaction, at -1.58 eV in r²SCAN+rVV10; that product may have a partly filled band, so its energy may depend more than usual on the coverage; its class is unchecked against measurements; its own record has a doubt", "r²SCAN+rVV10": -0.61, "rev-vdW-DF2": -0.48, "RPBE-D3": -0.49, "HSE06-D3": -0.68, "ωB97M-V": -0.59}], "agreement": {"margin": 0.05, "all methods": {"on_each_member's_sign": {"agree": 2, "disagree": 0}, "on_each_pair's_order": {"agree": 1, "disagree": 0}}, "rev-vdW-DF2 against r²SCAN+rVV10": {"on_each_member's_sign": {"agree": 2, "disagree": 0}, "on_each_pair's_order": {"agree": 1, "disagree": 0}, "mean_difference": 0.14, "mean_absolute_difference_as_percent_of_the_mean_size": 16.4, "mean_absolute_difference_in_changes_between_members_as_percent_of_their_mean_size": 4.1}, "RPBE-D3 against r²SCAN+rVV10": {"on_each_member's_sign": {"agree": 2, "disagree": 0}, "on_each_pair's_order": {"agree": 1, "disagree": 0}, "mean_difference": 0.185, "mean_absolute_difference_as_percent_of_the_mean_size": 21.6, "mean_absolute_difference_in_changes_between_members_as_percent_of_their_mean_size": 26.5}, "HSE06-D3 against r²SCAN+rVV10": {"on_each_member's_sign": {"agree": 2, "disagree": 0}, "on_each_pair's_order": {"agree": 1, "disagree": 0}, "mean_difference": -0.01, "mean_absolute_difference_as_percent_of_the_mean_size": 7.0, "mean_absolute_difference_in_changes_between_members_as_percent_of_their_mean_size": 24.5}, "ωB97M-V against r²SCAN+rVV10": {"on_each_member's_sign": {"agree": 2, "disagree": 0}, "on_each_pair's_order": {"agree": 1, "disagree": 0}, "mean_difference": 0.025, "mean_absolute_difference_as_percent_of_the_mean_size": 2.9, "mean_absolute_difference_in_changes_between_members_as_percent_of_their_mean_size": 2.0}}}]}